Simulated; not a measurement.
{"material": "I4₁/amd Sn(110) on P6₃mc GaN(10-10)", "family": "metals on semiconductors and insulators", "design": {"substrate": "GaN", "film": "Sn", "fit": 1}, "method": "One abrupt interface between two stoichiometric slabs in vacuum, at 0 K, with the film strained to the substrate. Indices are on the axes of each space group's standard setting. Each crystal was relaxed beforehand in r²SCAN+rVV10 in VASP. The learned potential PET-MAD ranked its faces and endings, and with D3 chose the arrangement, and but for magnetic metals and some other magnets set the film's thinning and inner displacements and each slab's far face, which DFT holds as they are. r²SCAN+rVV10 in our DFT code (PAW, 480 eV, dipole correction) relaxed up to 6 Å on each side of the interface, and the same atoms of each slab alone, for up to three pairs of endings. The values are those of the pair with the highest work of separation less the cost of its two cuts, which is the potential's less what the bare slabs gain in DFT. Band edges are those of the unstrained bulk crystals in HSE06, plus any spin–orbit shift from r²SCAN in VASP, lined up by the atoms' potentials in each slab's middle, and followed to the interface along any field there.", "check_against_measurements": {"summary": "The barriers were compared with published measurements on 249 pairs, whatever face was measured and with a pair's two barriers related by its measured gap, and were 0.45 eV off for electrons and 0.53 for holes (root mean square), with the largest misses on wide gaps. Their differences between two substrates under one metal beat predicting none, though for electrons only narrowly without the gaps of over 5 eV, but those between two metals on one substrate didn't: they were 0.44 eV off against 0.38, though 70% of those measured at 0.2 eV or more had the right sign. The works were compared with those of 62 pairs, mostly from liquid drops on ceramics or glass and then raised by 28% (the median by which the solid metals' calculated surface energies exceed their liquids' measured surface tensions), and were 0.76 J/m² too high on average, most of all on nitrides, SiC and diamond, and their differences were worse than predicting none (1.04 against 0.54 J/m²). The dipole is unchecked. Where two metals' barriers were calculated to differ by 0.65 eV or more, the measured difference was typically a third of that, so a ranking of metals is the calculation's, and may not hold in real contacts. The 25 electron barriers that were calculated at 0.6 eV or less, with 1.5 eV or more for holes, were 0.5 eV too low on average. About a fifth of the library was added after this comparison: most of its magnets, ordered alloys and semimetals, every crystal of over 24 atoms, and those with Pr, Nd or a noble gas. Eleven electron barriers with those metals, seven of them Cr's, were then 0.77 eV off, or 0.43 without Cr on BN, which was 2.2 eV too low. Three more were stopped unfinished.", "properties": {"electron barrier": {"bar": "missed, with an error in a change of substrate of 0.63 eV, against a bar of 0.40 and 1.31 for predicting no change", "least_change_taken_as_resolved": "0.65 eV"}, "hole barrier": {"bar": "missed, with an error in a change of substrate of 0.80 eV, against a bar of 0.40 and 1.71 for predicting no change", "least_change_taken_as_resolved": "0.8 eV"}}, "failed": {"a barrier's change between two metals on one substrate": "an error of 0.44 eV, against a bar of 0.40 and 0.38 for predicting no change", "work of separation": "an error in a change of 1.04 J/m², against a bar of 0.45 and 0.54 for predicting no change"}}, "known_limit": "Against measurements of liquid metals on crystals with a gap, this method's works of separation did worse than predicting no change. They are those of ideal, clean faces, and can be many times the measured ones, above all on diamond, SiC and nitrides.", "warnings": ["Nothing tests how far the two crystals would react in time, or whether this interface could be grown. Other faces, endings or oxygen contents can give very different values."], "caution": "Some of these results are doubtful; see the notes after them.", "substrate": {"formula": "GaN", "space_group": "P6_3mc", "lattice_lengths_A": [3.182, 3.182, 5.183], "face": "(10-10)", "cells_in_the_ending": 1, "outer_planes_before_relaxing": "GaN, GaN at 0.9 Å, GaN at 2.8 Å", "on_the_relaxed_bare_face": "each element's outermost atom lies at a depth of 0.0 Å for N and 0.2 Å for Ga", "hse06_gap_eV": 3.2, "r2scan_rvv10_gap_without_spin_orbit_coupling_eV": 2.32, "spin_orbit_coupling_included": true, "bare_ionisation_energy_eV": 6.54, "bare_electron_affinity_eV": 3.34}, "film": {"formula": "Sn", "space_group": "I4_1/amd", "lattice_lengths_A": [5.836, 5.836, 3.185], "face": "(110)", "cells_in_the_ending": 1, "outer_planes_before_relaxing": "Sn, Sn at 2.1 Å", "note": "The lattice lengths are the unstrained crystal's, and the bare levels the strained film's.", "bare_work_function_eV": 4.57}, "fit": "5 cells of Sn(110) on 4 of GaN(10-10), with [1-13] along [1-210], in 66.0 Å² and 142 atoms; the film is strained by +3.1% and −2.6% in the plane and +0.2% along its normal", "values": {"electron_barrier_eV": 1.13, "hole_barrier_eV": 2.07, "work_of_separation_J_per_m2": 1.42, "shortest_distance_across_A": 2.23, "interface_dipole_eV": 0.1}, "standard_errors": {}, "definitions": {"electron_barrier_eV": "The substrate's conduction edge less the Fermi level.", "hole_barrier_eV": "The Fermi level less the substrate's valence edge.", "work_of_separation_J_per_m2": "The energy to part the interface into two relaxed slabs, with the film still strained.", "shortest_distance_across_A": "The shortest distance between an atom of the substrate and one of the film.", "interface_dipole_eV": "How far joining raises the film's levels against the substrate's, from where a common vacuum level puts them."}, "search": ["the learned potential PET-MAD, with D3's dispersion, relaxed 32 placings, and has a work of separation of 1.41 J/m² for this one", "GaN ends, before relaxing and in one cell of its face, in GaN, GaN at 0.9 Å, GaN at 2.8 Å", "Sn ends, before relaxing and in one cell of its face, in Sn, Sn at 2.1 Å"], "other_endings": [], "bonding": "shortest distance across 2.23 Å (Sn–N, the film's atom first); contacts within 1.17 times their covalent radii and 0.7 Å of both atoms' shortest: Sn–N 6.1 per nm² at 2.23–2.25 Å, Sn–Ga 6.1 per nm² at 2.68–2.77 Å", "structure": {"cell_A": [[6.365, 0.0, 0.0], [0.0, 10.366, 0.0], [0.0, 0.0, 43.2]], "symbols": "Ga N Ga N Ga N Ga N Ga N Ga N Ga N Ga N Ga N Ga N Ga N Ga N Ga N Ga N Ga N Ga N Ga N Ga N Ga N Ga N Ga N Ga N Ga N Ga N Ga N Ga N Ga N Ga N Ga N Ga N Ga N Ga N Ga N Ga N Ga N Ga N Ga N Ga N Ga N Ga N Ga N Ga N Ga N Ga N Ga N Ga N Ga N Ga N Ga N Ga N Ga N Ga N Ga N Ga N Ga N Ga N Sn Sn Sn Sn Sn Sn Sn Sn Sn Sn Sn Sn Sn Sn Sn Sn Sn Sn Sn Sn Sn Sn Sn Sn Sn Sn Sn Sn Sn Sn", "substrate_atoms": 112, "positions_from_the_learned_potential_A": [[3.18, 5.01, 6.82], [3.18, 3.22, 6.56], [1.59, 2.61, 7.36], [1.59, 0.66, 7.44], [1.59, 5.16, 9.34], [1.59, 3.22, 9.28], [0.0, 2.61, 10.19], [6.36, 0.65, 10.2], [3.18, 5.18, 12.04], [3.18, 3.23, 12.04], [1.59, 2.59, 12.96], [1.59, 0.64, 12.96], [1.59, 5.18, 14.8], [1.59, 3.23, 14.8], [0.0, 2.59, 15.72], [0.0, 0.64, 15.72], [3.18, 5.18, 17.55], [3.18, 3.23, 17.55], [1.59, 2.59, 18.47], [1.59, 0.64, 18.47], [1.59, 5.18, 20.31], [1.6, 3.24, 20.32], [0.01, 2.6, 21.21], [0.0, 0.65, 21.21], [3.19, 5.2, 23.08], [3.22, 3.24, 23.09], [1.6, 2.59, 24.01], [1.59, 0.66, 23.98], [3.18, 10.2, 6.82], [3.18, 8.41, 6.56], [1.59, 7.79, 7.36], [1.59, 5.84, 7.44], [1.59, 10.35, 9.34], [1.59, 8.41, 9.28], [0.0, 7.79, 10.19], [6.36, 5.83, 10.2], [3.18, 10.37, 12.04], [3.18, 8.41, 12.04], [1.59, 7.77, 12.96], [1.59, 5.82, 12.96], [1.59, 10.37, 14.8], [1.59, 8.41, 14.8], [0.0, 7.77, 15.72], [0.0, 5.82, 15.72], [3.18, 10.37, 17.55], [3.18, 8.41, 17.55], [1.59, 7.77, 18.47], [1.59, 5.82, 18.47], [1.59, 0.0, 20.29], [1.59, 8.42, 20.3], [0.01, 7.77, 21.19], [6.36, 5.82, 21.25], [3.17, 0.01, 23.02], [3.15, 8.42, 23.02], [1.58, 7.78, 24.0], [1.58, 5.83, 24.04], [6.36, 5.01, 6.82], [0.0, 3.22, 6.56], [4.78, 2.61, 7.36], [4.77, 0.66, 7.44], [4.77, 5.16, 9.34], [4.77, 3.22, 9.28], [3.18, 2.61, 10.19], [3.18, 0.65, 10.2], [6.36, 5.18, 12.04], [6.36, 3.23, 12.04], [4.77, 2.59, 12.96], [4.77, 0.64, 12.96], [4.77, 5.18, 14.8], [4.77, 3.23, 14.8], [3.18, 2.59, 15.72], [3.18, 0.64, 15.72], [6.36, 5.18, 17.55], [6.36, 3.23, 17.55], [4.77, 2.59, 18.47], [4.77, 0.64, 18.47], [4.77, 5.19, 20.31], [4.78, 3.24, 20.31], [3.19, 2.6, 21.22], [3.18, 0.65, 21.21], [6.35, 5.2, 23.11], [0.01, 3.24, 23.06], [4.8, 2.54, 23.98], [4.77, 0.6, 23.93], [6.36, 10.2, 6.82], [0.0, 8.41, 6.56], [4.78, 7.79, 7.36], [4.77, 5.84, 7.44], [4.77, 10.35, 9.34], [4.77, 8.41, 9.28], [3.18, 7.79, 10.19], [3.18, 5.83, 10.2], [6.36, 10.37, 12.04], [6.36, 8.41, 12.04], [4.77, 7.77, 12.96], [4.77, 5.82, 12.96], [4.77, 10.37, 14.8], [4.77, 8.41, 14.8], [3.18, 7.77, 15.72], [3.18, 5.82, 15.72], [6.36, 10.37, 17.55], [6.36, 8.41, 17.55], [4.77, 7.77, 18.47], [4.77, 5.82, 18.47], [4.78, 0.0, 20.3], [4.77, 8.41, 20.31], [3.17, 7.77, 21.19], [3.18, 5.81, 21.24], [0.01, 0.01, 23.03], [0.02, 8.42, 23.02], [4.77, 7.83, 23.91], [4.76, 5.9, 24.01], [1.34, 1.33, 36.64], [1.96, 9.62, 34.62], [0.06, 0.3, 32.5], [2.77, 0.15, 30.44], [1.14, 1.42, 27.97], [1.63, 9.81, 25.86], [3.88, 3.4, 36.64], [4.51, 1.33, 34.62], [2.6, 2.38, 32.5], [5.91, 2.4, 30.52], [3.63, 2.84, 28.73], [4.66, 9.76, 25.79], [2.61, 7.55, 36.64], [3.23, 5.47, 34.62], [1.33, 6.52, 32.5], [4.35, 6.41, 30.39], [2.83, 7.84, 28.31], [1.76, 4.64, 25.9], [0.06, 5.48, 36.64], [0.69, 3.4, 34.62], [5.15, 4.45, 32.5], [1.78, 4.45, 30.35], [0.39, 5.99, 28.2], [5.48, 3.07, 26.54], [5.16, 9.62, 36.64], [5.78, 7.55, 34.62], [3.88, 8.6, 32.5], [0.47, 8.45, 30.38], [5.09, 10.07, 28.67], [4.46, 5.83, 26.21]], "relaxed_positions_A": [[3.18, 5.01, 6.82], [3.18, 3.22, 6.56], [1.59, 2.61, 7.36], [1.59, 0.66, 7.44], [1.59, 5.16, 9.34], [1.59, 3.22, 9.28], [0.0, 2.61, 10.19], [6.36, 0.65, 10.2], [3.18, 5.18, 12.04], [3.18, 3.23, 12.04], [1.59, 2.59, 12.96], [1.59, 0.64, 12.96], [1.59, 5.18, 14.8], [1.59, 3.23, 14.8], [0.0, 2.59, 15.72], [0.0, 0.64, 15.72], [3.18, 5.18, 17.55], [3.18, 3.23, 17.55], [1.59, 2.59, 18.47], [1.59, 0.64, 18.47], [1.59, 5.18, 20.31], [1.6, 3.23, 20.31], [0.01, 2.6, 21.23], [0.0, 0.65, 21.21], [3.18, 5.2, 23.08], [3.22, 3.24, 23.09], [1.61, 2.6, 24.03], [1.6, 0.66, 23.99], [3.18, 10.2, 6.82], [3.18, 8.41, 6.56], [1.59, 7.79, 7.36], [1.59, 5.84, 7.44], [1.59, 10.35, 9.34], [1.59, 8.41, 9.28], [0.0, 7.79, 10.19], [6.36, 5.83, 10.2], [3.18, 10.37, 12.04], [3.18, 8.41, 12.04], [1.59, 7.77, 12.96], [1.59, 5.82, 12.96], [1.59, 10.37, 14.8], [1.59, 8.41, 14.8], [0.0, 7.77, 15.72], [0.0, 5.82, 15.72], [3.18, 10.37, 17.55], [3.18, 8.41, 17.55], [1.59, 7.77, 18.47], [1.59, 5.82, 18.47], [1.59, 0.0, 20.3], [1.59, 8.42, 20.29], [0.0, 7.76, 21.2], [6.36, 5.82, 21.25], [3.17, 0.02, 23.03], [3.15, 8.42, 23.01], [1.57, 7.78, 24.01], [1.58, 5.84, 24.03], [6.36, 5.01, 6.82], [0.0, 3.22, 6.56], [4.78, 2.61, 7.36], [4.77, 0.66, 7.44], [4.77, 5.16, 9.34], [4.77, 3.22, 9.28], [3.18, 2.61, 10.19], [3.18, 0.65, 10.2], [6.36, 5.18, 12.04], [6.36, 3.23, 12.04], [4.77, 2.59, 12.96], [4.77, 0.64, 12.96], [4.77, 5.18, 14.8], [4.77, 3.23, 14.8], [3.18, 2.59, 15.72], [3.18, 0.64, 15.72], [6.36, 5.18, 17.55], [6.36, 3.23, 17.55], [4.77, 2.59, 18.47], [4.77, 0.64, 18.47], [4.77, 5.18, 20.31], [4.78, 3.23, 20.31], [3.2, 2.6, 21.23], [3.18, 0.65, 21.21], [6.35, 5.19, 23.11], [0.01, 3.24, 23.07], [4.81, 2.55, 24.03], [4.77, 0.6, 23.96], [6.36, 10.2, 6.82], [0.0, 8.41, 6.56], [4.78, 7.79, 7.36], [4.77, 5.84, 7.44], [4.77, 10.35, 9.34], [4.77, 8.41, 9.28], [3.18, 7.79, 10.19], [3.18, 5.83, 10.2], [6.36, 10.37, 12.04], [6.36, 8.41, 12.04], [4.77, 7.77, 12.96], [4.77, 5.82, 12.96], [4.77, 10.37, 14.8], [4.77, 8.41, 14.8], [3.18, 7.77, 15.72], [3.18, 5.82, 15.72], [6.36, 10.37, 17.55], [6.36, 8.41, 17.55], [4.77, 7.77, 18.47], [4.77, 5.82, 18.47], [4.78, 0.0, 20.3], [4.77, 8.41, 20.3], [3.17, 7.77, 21.2], [3.18, 5.82, 21.23], [0.02, 0.02, 23.05], [0.02, 8.43, 23.01], [4.77, 7.83, 23.9], [4.76, 5.89, 24.0], [1.3, 1.33, 36.67], [1.92, 9.62, 34.65], [0.02, 0.3, 32.53], [2.82, 0.15, 30.46], [1.01, 1.38, 27.98], [1.64, 9.79, 25.86], [3.84, 3.4, 36.67], [4.46, 1.33, 34.65], [2.56, 2.38, 32.53], [5.93, 2.46, 30.56], [3.59, 2.72, 28.76], [4.64, 9.71, 25.81], [2.57, 7.55, 36.67], [3.19, 5.47, 34.65], [1.29, 6.52, 32.53], [4.39, 6.4, 30.37], [2.78, 7.86, 28.39], [1.76, 4.63, 25.9], [0.02, 5.48, 36.67], [0.64, 3.4, 34.65], [5.11, 4.45, 32.53], [1.86, 4.48, 30.38], [0.34, 5.95, 28.2], [5.44, 3.11, 26.58], [5.11, 9.62, 36.67], [5.74, 7.55, 34.65], [3.84, 8.6, 32.53], [0.52, 8.5, 30.47], [5.07, 9.94, 28.67], [4.43, 5.9, 26.2]], "largest_force_eV_per_A": 0.054}, "notes_on_the_results": {"warnings": ["The joined cell has rearranged, moving an atom of Sn in Sn by 2.1 Å, and another search could end elsewhere.", "In the joined cell, through much of the slab of Sn, some distances between neighbours have changed by about 0.4 Å beyond any strain, so it may no longer have the structure that is named."]}, "run_times": ["structure search with the learned potential PET-MAD and D3 (142 atoms): 285 s on 16 vCPUs (AMD EPYC).", "r²SCAN+rVV10 potentials and edges of a bulk crystal in our DFT code (4 atoms): 6 s on 16 vCPUs (Intel Xeon).", "HSE06 band edges of a bulk crystal in our DFT code (4 atoms): 9 s on 16 vCPUs (Intel Xeon).", "r²SCAN+rVV10 relaxation of a slab in our DFT code, 3 runs (30 to 142 atoms): 41 to 343 s each on 16 vCPUs (AMD EPYC, Intel Xeon).", "r²SCAN+rVV10 single point of a slab in our DFT code (142 atoms): 322 s on 60 vCPUs (AMD EPYC).", "r²SCAN+rVV10 single point of a slab in our DFT code, 2 runs (30 to 112 atoms): 31 to 155 s each on 16 vCPUs (AMD EPYC)."]}